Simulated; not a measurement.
{"series": "added Cl, on bare AlN(10-10)", "what_changes": "the coverage", "about": "These values are gathered from the members' own records, and the series may have further members that aren't given here. A pair of members is compared in the methods that have both. The methods disagree on it if two put it in opposite orders, each by more than any stated margin, and it's otherwise too close to tell if one is within that margin. Signs are counted likewise. A percentage is null where the mean size is within the margin. Agreement between methods doesn't show that they're right.", "quantities": [{"quantity": "the mean energy of 1/2 Cl₂(g) → Cl(surface), in eV", "methods_and_checks": ["r²SCAN+rVV10, on the lowest structures that a search on learned potentials and DFT's relaxations found. A mean or a change counts from the starting surface. RPBE, rev-vdW-DF2 and HSE06 are single points on the r²SCAN+rVV10 structures and lattice, and of those only rev-vdW-DF2 has dispersion. The cell keeps the untreated lattice, so a modified layer can be strained. Energies have no zero-point, thermal or spin–orbit terms, and none is a barrier. These values haven't been checked against measurements."], "members": [{"member": "2.2 per nm², or 1/3 for each (1×1) cell of the unreconstructed face", "note": "The added atoms lie on the surface, and break none of its back bonds.", "r²SCAN+rVV10": -2.1, "RPBE": -1.52, "rev-vdW-DF2": -1.73, "HSE06": -1.77}, {"member": "4.3 per nm², or 2/3 for each (1×1) cell of the unreconstructed face", "note": "Back bonds broken in the cell: 4. Added atoms that lie beneath a neighbour: 0. Atoms other than H, N, O, S and halogens that lie over 1.2 Å from the starting places that they best match: 1 Al (up to 1.2 Å). New bonds among the surface's own atoms: 3 Al–N and 1 N–N.", "r²SCAN+rVV10": -2.12, "RPBE": -1.62, "rev-vdW-DF2": -1.87, "HSE06": -1.86}, {"member": "6.5 per nm², or 1 for each (1×1) cell of the unreconstructed face", "note": "Back bonds broken in the cell: 6. Added atoms that lie beneath a neighbour: 0. New bonds among the surface's own atoms: 2 Al–N and 1 N–N. Formed, and still on the surface: 1 N₂.", "r²SCAN+rVV10": -2.35, "RPBE": -1.89, "rev-vdW-DF2": -2.15, "HSE06": -2.11}, {"member": "8.6 per nm², or 4/3 for each (1×1) cell of the unreconstructed face", "note": "Back bonds broken in the cell: 7. Added atoms that lie beneath a neighbour: 0. Atoms other than H, N, O, S and halogens that lie over 1.2 Å from the starting places that they best match: 1 Al (up to 1.2 Å). New bonds among the surface's own atoms: 2 N–N and 3 Al–N. Formed, and still on the surface: 1 N₃.", "r²SCAN+rVV10": -1.98, "RPBE": -1.46, "rev-vdW-DF2": -1.81, "HSE06": -1.71}, {"member": "13.0 per nm², or 2 for each (1×1) cell of the unreconstructed face", "note": "Back bonds broken in the cell: 16. Added atoms that lie beneath a neighbour: 0. Atoms other than H, N, O, S and halogens that lie over 1.2 Å from the starting places that they best match: 5 Al (up to 3.3 Å; 4 lifted by over 1.5 Å, and at most 2.4). New bonds among the surface's own atoms: 5 Al–N and 3 N–N. Formed, and still on the surface: 1 N₂ and 1 N₃.", "r²SCAN+rVV10": -1.56, "RPBE": -1.05, "rev-vdW-DF2": -1.41, "HSE06": -1.28}], "agreement": {"margin": 0.03, "all methods": {"on_each_member's_sign": {"agree": 5, "disagree": 0}, "on_each_pair's_order": {"agree": 8, "disagree": 1, "too_close_to_tell": 1}}, "RPBE against r²SCAN+rVV10": {"on_each_member's_sign": {"agree": 5, "disagree": 0}, "on_each_pair's_order": {"agree": 9, "disagree": 0, "too_close_to_tell": 1}, "mean_difference": 0.514, "mean_absolute_difference_as_percent_of_the_mean_size": 25.4, "mean_absolute_difference_in_changes_between_members_as_percent_of_their_mean_size": 15.1}, "rev-vdW-DF2 against r²SCAN+rVV10": {"on_each_member's_sign": {"agree": 5, "disagree": 0}, "on_each_pair's_order": {"agree": 8, "disagree": 1, "too_close_to_tell": 1}, "mean_difference": 0.228, "mean_absolute_difference_as_percent_of_the_mean_size": 11.3, "mean_absolute_difference_in_changes_between_members_as_percent_of_their_mean_size": 30.2}, "HSE06 against r²SCAN+rVV10": {"on_each_member's_sign": {"agree": 5, "disagree": 0}, "on_each_pair's_order": {"agree": 9, "disagree": 0, "too_close_to_tell": 1}, "mean_difference": 0.276, "mean_absolute_difference_as_percent_of_the_mean_size": 13.6, "mean_absolute_difference_in_changes_between_members_as_percent_of_their_mean_size": 11.6}}}, {"quantity": "the rise of the vacuum level over the slab's inside, in eV", "methods_and_checks": [{"for": ["2.2 per nm², or 1/3 for each (1×1) cell of the unreconstructed face"], "about": "r²SCAN+rVV10, on the lowest structures that a search on learned potentials and DFT's relaxations found. A mean or a change counts from the starting surface. RPBE, rev-vdW-DF2 and HSE06 are single points on the r²SCAN+rVV10 structures and lattice, and of those only rev-vdW-DF2 has dispersion. The cell keeps the untreated lattice, so a modified layer can be strained. Energies have no zero-point, thermal or spin–orbit terms, and none is a barrier. These values haven't been checked against measurements."}, {"for": ["4.3 per nm², or 2/3 for each (1×1) cell of the unreconstructed face", "6.5 per nm², or 1 for each (1×1) cell of the unreconstructed face", "8.6 per nm², or 4/3 for each (1×1) cell of the unreconstructed face", "13.0 per nm², or 2 for each (1×1) cell of the unreconstructed face"], "about": "r²SCAN+rVV10, on the lowest structures that a search on learned potentials and DFT's relaxations found. A mean or a change counts from the starting surface. RPBE, rev-vdW-DF2 and HSE06 are single points on the r²SCAN+rVV10 structures and lattice, and of those only rev-vdW-DF2 has dispersion. The cell keeps the untreated lattice, so a modified layer can be strained. Energies have no zero-point, thermal or spin–orbit terms, and none is a barrier. These values haven't been checked against measurements. A rebuilt layer's shift of levels depends on the structure that its search ended in, which all the methods share. In 76 such layers a second search moved it by a mean 22% (0.24 eV) in r²SCAN+rVV10, and by up to 2 eV, with a change of sign. It moved 78 plain overlayers' shifts by a mean 4%, and seven of those by 0.05 to 0.5 eV."}], "members": [{"member": "2.2 per nm², or 1/3 for each (1×1) cell of the unreconstructed face", "r²SCAN+rVV10": 1.13, "RPBE": 1.16, "rev-vdW-DF2": 1.08, "HSE06": 1.2}, {"member": "4.3 per nm², or 2/3 for each (1×1) cell of the unreconstructed face", "r²SCAN+rVV10": 1.64, "RPBE": 1.64, "rev-vdW-DF2": 1.54, "HSE06": 1.75}, {"member": "6.5 per nm², or 1 for each (1×1) cell of the unreconstructed face", "r²SCAN+rVV10": 1.64, "RPBE": 1.64, "rev-vdW-DF2": 1.52, "HSE06": 1.76}, {"member": "8.6 per nm², or 4/3 for each (1×1) cell of the unreconstructed face", "r²SCAN+rVV10": 1.76, "RPBE": 1.74, "rev-vdW-DF2": 1.64, "HSE06": 1.87}, {"member": "13.0 per nm², or 2 for each (1×1) cell of the unreconstructed face", "r²SCAN+rVV10": 2.08, "RPBE": 2.03, "rev-vdW-DF2": 1.9, "HSE06": 2.25}], "agreement": {"margin": 0.03, "all methods": {"on_each_member's_sign": {"agree": 5, "disagree": 0}, "on_each_pair's_order": {"agree": 9, "disagree": 0, "too_close_to_tell": 1}}, "RPBE against r²SCAN+rVV10": {"on_each_member's_sign": {"agree": 5, "disagree": 0}, "on_each_pair's_order": {"agree": 9, "disagree": 0, "too_close_to_tell": 1}, "mean_difference": -0.008, "mean_absolute_difference_as_percent_of_the_mean_size": 1.2, "mean_absolute_difference_in_changes_between_members_as_percent_of_their_mean_size": 8.9}, "rev-vdW-DF2 against r²SCAN+rVV10": {"on_each_member's_sign": {"agree": 5, "disagree": 0}, "on_each_pair's_order": {"agree": 9, "disagree": 0, "too_close_to_tell": 1}, "mean_difference": -0.114, "mean_absolute_difference_as_percent_of_the_mean_size": 6.9, "mean_absolute_difference_in_changes_between_members_as_percent_of_their_mean_size": 13.9}, "HSE06 against r²SCAN+rVV10": {"on_each_member's_sign": {"agree": 5, "disagree": 0}, "on_each_pair's_order": {"agree": 9, "disagree": 0, "too_close_to_tell": 1}, "mean_difference": 0.116, "mean_absolute_difference_as_percent_of_the_mean_size": 7.0, "mean_absolute_difference_in_changes_between_members_as_percent_of_their_mean_size": 10.4}}}, {"quantity": "the energy to take off AlCl₃(g), in eV", "methods_and_checks": ["r²SCAN+rVV10. Each value is one local removal from the lowest structure that a search found, with ligands from within 5 Å. What stays behind was only relaxed, so a value is an upper bound, and can jump by several eV between members with the atom that was within reach and how well its hole heals. All the methods share those structures, so their agreement doesn't make such a jump a trend in etching. None has been checked against a measurement. RPBE, rev-vdW-DF2 and HSE06 are single points on the r²SCAN+rVV10 structures and lattice, and of those only rev-vdW-DF2 has dispersion. The cell keeps the untreated lattice, so a modified layer can be strained. Energies have no zero-point, thermal or spin–orbit terms, and none is a barrier."], "members": [{"member": "4.3 per nm², or 2/3 for each (1×1) cell of the unreconstructed face", "note": "Bonds cut: 3 Al–N and 4 Al–Cl. It had 1 of its 3 ligands, and took 2 from other atoms.", "r²SCAN+rVV10": 7.3, "RPBE": 4.91, "rev-vdW-DF2": 6.6, "HSE06": 6.38}, {"member": "6.5 per nm², or 1 for each (1×1) cell of the unreconstructed face", "note": "Bonds cut: 3 Al–N and 3 Al–Cl. It had 1 of its 3 ligands, and took 2 from other atoms.", "r²SCAN+rVV10": 6.48, "RPBE": 4.22, "rev-vdW-DF2": 5.9, "HSE06": 5.58}, {"member": "8.6 per nm², or 4/3 for each (1×1) cell of the unreconstructed face", "note": "Bonds cut: 2 Al–N and 6 Al–Cl. It had 2 of its 3 ligands, but by the net change it left 1 of those behind, and took 2 from other atoms.", "r²SCAN+rVV10": 3.7, "RPBE": 1.15, "rev-vdW-DF2": 3.31, "HSE06": 2.64}, {"member": "13.0 per nm², or 2 for each (1×1) cell of the unreconstructed face", "note": "Bonds cut: 1 Al–N and 3 Al–Cl. It had 3 of its 3 ligands, but by the net change it left 1 of those behind, and took 1 from other atoms.", "r²SCAN+rVV10": 1.53, "RPBE": -1.03, "rev-vdW-DF2": 1.26, "HSE06": 0.36}], "agreement": {"margin": 0.03, "all methods": {"on_each_member's_sign": {"agree": 3, "disagree": 1}, "on_each_pair's_order": {"agree": 6, "disagree": 0}}, "RPBE against r²SCAN+rVV10": {"on_each_member's_sign": {"agree": 3, "disagree": 1}, "on_each_pair's_order": {"agree": 6, "disagree": 0}, "mean_difference": -2.44, "mean_absolute_difference_as_percent_of_the_mean_size": 51.3, "mean_absolute_difference_in_changes_between_members_as_percent_of_their_mean_size": 5.3}, "rev-vdW-DF2 against r²SCAN+rVV10": {"on_each_member's_sign": {"agree": 4, "disagree": 0}, "on_each_pair's_order": {"agree": 6, "disagree": 0}, "mean_difference": -0.485, "mean_absolute_difference_as_percent_of_the_mean_size": 10.2, "mean_absolute_difference_in_changes_between_members_as_percent_of_their_mean_size": 7.4}, "HSE06 against r²SCAN+rVV10": {"on_each_member's_sign": {"agree": 4, "disagree": 0}, "on_each_pair's_order": {"agree": 6, "disagree": 0}, "mean_difference": -1.01, "mean_absolute_difference_as_percent_of_the_mean_size": 21.3, "mean_absolute_difference_in_changes_between_members_as_percent_of_their_mean_size": 4.7}}}]}